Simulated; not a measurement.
{"title": "Ordered monolayers of R–SH (R = phenyl) on bare TiC(100)", "method": "Plane-wave PAW DFT in VASP 6.6.1, at 0 K with no vibrations. rev-vdW-DF2 relaxed the structures, and r²SCAN+rVV10, optB88-vdW and BEEF-vdW are single points on those. The three vdW-DFs use VASP's recommended PAW datasets at 500 eV, and r²SCAN+rVV10 harder ones at 600 eV. The single points have real-space projectors, a dipole correction and on a metal a finer mesh of k-points than the relaxations. Smearing is Gaussian, of 0.15 eV on a metal and otherwise 0.03, and energies are extrapolated to none. At each density, rigid molecules with extended chains were packed from random starts, the learned potential PET-MAD-S with D3 relaxed and varied the best of those, and DFT relaxed the lowest few. The free molecule is the lowest of up to four conformers, with its chain extended. Further searches started with a ring lying flat on the face, and at each density also with an upright molecule beside it. That one had to stay bound to the face.", "known_errors": "This kind of calculation missed our marks against measured monolayers, each of which was compared at its measured density, or else at the one with the lowest energy per molecule. For 33 layers the change of work function was off by 0.5 to 0.6 eV (69 to 87%, by the functional), mostly too negative, which is about as poor as guessing one value. Only 8 of those were measured from a clean face, and there rev-vdW-DF2 was off by 0.4 eV (56%). The tilts of 22 were off by 23° (109%), mostly too large. The thicknesses of 13 were off by 18%, and the densities of 18 by 19%, both mostly too small. The energies are unchecked. A second, harder search of 55 random layers found a packing over 0.1 eV lower for 3 of them, by up to 0.3 eV (16%). It moved their changes of work function, which depend strongly on the packing, by about 0.14 eV (12%) on average, and by up to 1.6 eV. Finer k-points moved 16 layers' energies by at most 0.02 eV (0.3% on average). The layer is a perfect crystal with at most three molecules in its cell, on a flat face. So small a cell can space the heads unevenly, which overstates a layer's crowding. A real layer has disordered chains, domains and pinholes, and may rebuild the face, as thiolates do on Cu, Ag and Au by binding adatoms. The search started from the stated form of the head, with acidic protons free to move, so another form may be lower. No barrier to forming the layer, or to its falling apart, was calculated. The energies leave out the entropy that a gas loses on binding, and any solvent, so they don't by themselves say which density forms. ", "face": {"name": "bare TiC(100)", "made": "The slab was cut from the bulk crystal, with 4 atomic layers. The lowest 2 are held at the bulk's places. It keeps the lattice constants of r²SCAN+rVV10, and was relaxed again in each layer's own cell.", "known_error": "This slab is thin: with four more planes, two layers' changes of work function moved by 0.10 and 0.06 eV (5 and 19%), and the energy moved by at most 0.05 eV (4%)."}, "molecule": {"formula": "C₆H₆S", "smiles": "Sc1ccccc1", "R": "phenyl"}, "equation": "R–SH → RS* + ½ H₂", "notation": "* marks what is on the face, and a negative energy is downhill from the clean face and the gas. A tilt is from the face's normal, and the thickness runs from the clean face's highest atom to each molecule's highest, both other than H, and is averaged over the cell's molecules. The change of work function is that of the vacuum level over the face, against that under the slab.", "layers": [{"molecules_per_nm²": 4.29, "area_per_molecule_Å²": 23.3, "molecules_in_the_cell": 2, "k_points": "4×10", "energy_of_the_equation_per_molecule_eV": {"rev-vdW-DF2": -0.96, "r²SCAN+rVV10": -0.97, "optB88-vdW": -1.09, "BEEF-vdW": -0.48}, "energy_per_area_in_rev-vdW-DF2_eV_per_nm²": -4.1, "change_of_work_function_eV": {"rev-vdW-DF2": -0.78, "r²SCAN+rVV10": -0.77, "optB88-vdW": -0.75, "BEEF-vdW": -0.64}, "work_function_of_the_clean_slab_eV": {"rev-vdW-DF2": 4.68, "r²SCAN+rVV10": 4.55, "optB88-vdW": 4.69, "BEEF-vdW": 4.65}, "tilt_of_each_tail_degrees": [32, 40], "thickness_Å": 5.4, "each_molecule's_bonds_to_the_face_Å": ["S–Ti 2.58, S–Ti 2.62", "S–C 1.81, S–Ti 2.51, S–Ti 2.56"], "packings_relaxed_with_the_potential": 59, "DFT's_other_packings_above_it_eV_per_molecule": [0.09, 0.11]}, {"molecules_per_nm²": 3.57, "area_per_molecule_Å²": 28.0, "molecules_in_the_cell": 1, "k_points": "6×10", "energy_of_the_equation_per_molecule_eV": {"rev-vdW-DF2": -1.14, "r²SCAN+rVV10": -1.14, "optB88-vdW": -1.21, "BEEF-vdW": -0.66}, "energy_per_area_in_rev-vdW-DF2_eV_per_nm²": -4.1, "change_of_work_function_eV": {"rev-vdW-DF2": -1.61, "r²SCAN+rVV10": -1.7, "optB88-vdW": -1.59, "BEEF-vdW": -1.5}, "work_function_of_the_clean_slab_eV": {"rev-vdW-DF2": 4.68, "r²SCAN+rVV10": 4.56, "optB88-vdW": 4.7, "BEEF-vdW": 4.66}, "tilt_of_each_tail_degrees": [48], "thickness_Å": 4.9, "each_molecule's_bonds_to_the_face_Å": ["S–C 1.83, S–Ti 2.50, S–Ti 2.59"], "packings_relaxed_with_the_potential": 51, "DFT's_other_packings_above_it_eV_per_molecule": [0.17]}, {"molecules_per_nm²": 3.06, "area_per_molecule_Å²": 32.7, "molecules_in_the_cell": 2, "k_points": "4×6", "energy_of_the_equation_per_molecule_eV": {"rev-vdW-DF2": -1.19, "r²SCAN+rVV10": -1.2, "optB88-vdW": -1.25, "BEEF-vdW": -0.72}, "energy_per_area_in_rev-vdW-DF2_eV_per_nm²": -3.6, "change_of_work_function_eV": {"rev-vdW-DF2": -1.44, "r²SCAN+rVV10": -1.51, "optB88-vdW": -1.43, "BEEF-vdW": -1.33}, "work_function_of_the_clean_slab_eV": {"rev-vdW-DF2": 4.69, "r²SCAN+rVV10": 4.55, "optB88-vdW": 4.7, "BEEF-vdW": 4.65}, "tilt_of_each_tail_degrees": [48, 57], "thickness_Å": 4.5, "each_molecule's_bonds_to_the_face_Å": ["S–C 1.83, S–Ti 2.50, S–Ti 2.58", "S–C 1.83, S–Ti 2.52, S–Ti 2.54"], "packings_relaxed_with_the_potential": 57, "DFT's_other_packings_above_it_eV_per_molecule": [0.06, 0.15]}], "between_the_densities": {"molecules_per_nm²_with_the_lowest_energy_per_molecule": {"rev-vdW-DF2": 3.06, "r²SCAN+rVV10": 3.06, "optB88-vdW": 3.06, "BEEF-vdW": 3.06}, "one_density_is_within_0.05_eV_of_the_lowest_in_every_method": true, "energy_of_each_added_molecule_eV": {"from 3.06 to 3.57 per nm²": {"rev-vdW-DF2": -0.9, "r²SCAN+rVV10": -0.8, "optB88-vdW": -1.0, "BEEF-vdW": -0.3}, "from 3.57 to 4.29 per nm²": {"rev-vdW-DF2": -0.1, "r²SCAN+rVV10": -0.1, "optB88-vdW": -0.5, "BEEF-vdW": 0.4}}, "note": "An added molecule's energy is a small difference between two layers, which magnifies their errors several times."}, "structure_of_one_layer": {"molecules_per_nm²": 4.29, "cell_Å": [[-0.0, 11.016, 0.0], [-4.237, -0.847, 0.0], [0.0, 0.0, 30.0]], "atoms_Å": ["Ti -0.42 2.12 1.00 held", "C -2.54 1.69 1.00 held", "Ti -2.54 1.69 3.16 held", "C -0.42 2.12 3.16 held", "Ti -0.42 2.11 5.31", "C -2.53 1.70 5.32", "Ti -2.52 1.71 7.47", "C -2.94 3.80 7.49", "Ti -2.97 3.81 1.00 held", "C -0.85 4.24 1.00 held", "Ti -0.85 4.24 3.16 held", "C -2.97 3.81 3.16 held", "Ti -2.95 3.81 5.30", "C -0.84 4.25 5.31", "Ti -0.78 4.19 7.40", "C -1.26 6.38 7.58", "Ti -3.81 8.05 1.00 held", "C -1.69 8.47 1.00 held", "Ti -1.69 8.47 3.16 held", "C -3.81 8.05 3.16 held", "Ti -3.82 8.06 5.29", "C -1.70 8.47 5.32", "Ti -1.72 8.53 7.38", "C -2.17 -0.48 7.41", "Ti -2.12 -0.42 1.00 held", "C 0.00 0.00 1.00 held", "Ti 0.00 0.00 3.16 held", "C -2.12 -0.42 3.16 held", "Ti -2.12 -0.40 5.30", "C -0.01 0.01 5.32", "Ti -0.01 0.00 7.46", "C -0.36 2.18 7.46", "Ti -1.27 6.36 1.00 held", "C -3.39 5.93 1.00 held", "Ti -3.39 5.93 3.16 held", "C -1.27 6.36 3.16 held", "Ti -1.28 6.34 5.30", "C -3.39 5.93 5.34", "Ti -3.39 5.96 7.40", "C -3.83 8.07 7.49", "S -1.46 0.62 9.56", "C -0.87 1.67 10.86", "C -1.55 2.85 11.21", "C -1.23 3.52 12.39", "C -0.23 3.03 13.23", "C 0.46 1.87 12.88", "C 0.14 1.19 11.71", "H -2.36 3.19 10.56", "H -1.78 4.42 12.66", "H 0.02 3.57 14.15", "H 1.27 1.50 13.53", "H 0.66 0.28 11.43", "S -1.68 5.74 9.22", "C -1.06 6.89 10.45", "C -0.10 6.41 11.35", "C 0.31 7.21 12.42", "C -0.23 8.49 12.57", "C -1.17 8.97 11.66", "C -1.60 8.17 10.60", "H 0.31 5.40 11.22", "H 1.05 6.85 13.13", "H 0.10 9.13 13.40", "H -1.57 9.98 11.77", "H -2.40 8.52 9.94"]}, "run_times": ["rev-vdW-DF2 relaxation of a molecule in VASP, with the learned potential PET-MAD-S choosing the steps (13 atoms): 258 s on 32 vCPUs (AMD EPYC).", "single points of a molecule in VASP, in rev-vdW-DF2, optB88-vdW, BEEF-vdW (13 atoms): 193 s on 32 vCPUs (AMD EPYC).", "single points of a molecule in VASP, in r²SCAN+rVV10 (13 atoms): 223 s on 32 vCPUs (AMD EPYC).", "rev-vdW-DF2 relaxation of a molecule in VASP, with the learned potential PET-MAD-S choosing the steps (2 atoms): 160 s on 8 vCPUs (AMD EPYC).", "single points of a molecule in VASP, in rev-vdW-DF2, optB88-vdW, BEEF-vdW (2 atoms): 206 s on 8 vCPUs (AMD EPYC).", "single points of a molecule in VASP, in r²SCAN+rVV10 (2 atoms): 183 s on 8 vCPUs (AMD EPYC).", "search over packings with the learned potential PET-MAD-S and D3, 5 runs (64 to 80 atoms): 262 to 604 s each on 32 vCPUs (AMD EPYC).", "rev-vdW-DF2 relaxation in VASP, with the learned potential PET-MAD-S choosing the steps, 8 runs (56 to 80 atoms): 531 to 2,116 s each on 32 vCPUs (AMD EPYC, Intel Xeon).", "rev-vdW-DF2 relaxation in VASP, with the learned potential PET-MAD-S choosing the steps, 7 runs (24 to 40 atoms): 540 to 1,181 s each on 16 vCPUs (AMD EPYC, Intel Xeon).", "single points in VASP, in rev-vdW-DF2, optB88-vdW, BEEF-vdW, 4 runs (56 to 80 atoms): 1,276 to 2,503 s each on 32 vCPUs (AMD EPYC, Intel Xeon).", "single points in VASP, in rev-vdW-DF2, optB88-vdW, BEEF-vdW, 4 runs (24 to 40 atoms): 707 to 3,086 s each on 16 vCPUs (AMD EPYC, Intel Xeon).", "single points in VASP, in r²SCAN+rVV10, 6 runs (24 to 80 atoms): 1,756 to 5,308 s each on 32 vCPUs (AMD EPYC, Intel Xeon).", "single points in VASP, in rev-vdW-DF2, with spin, 2 runs (64 to 80 atoms): 485 to 1,575 s each on 32 vCPUs (AMD EPYC, Intel Xeon).", "search over packings with the learned potential PET-MAD-S and D3, 2 runs (36 atoms): 88 to 143 s each on 16 vCPUs (AMD EPYC).", "single points in VASP, in rev-vdW-DF2, with spin (36 atoms): 579 s on 16 vCPUs (Intel Xeon)."]}